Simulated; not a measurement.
{"material": "P2₁/c Ca₃WO₆(10-1) on F-43m CdTe(110)", "family": "junctions of semiconductors and insulators", "design": {"substrate": "CdTe", "film": "Ca3WO6", "fit": 1}, "method": "One abrupt interface between two stoichiometric slabs in vacuum, at 0 K, with the film strained to the substrate. Indices are on the axes of each space group's standard setting. Each crystal was relaxed beforehand in r²SCAN+rVV10 in VASP. The learned potential PET-MAD ranked its faces and endings, and with D3 chose the arrangement, and but for magnetic metals and some other magnets set the film's thinning and inner displacements and each slab's far face, which DFT holds as they are. r²SCAN+rVV10 in our DFT code (PAW, 480 eV, dipole correction) relaxed up to 6 Å on each side of the interface, and the same atoms of each slab alone, for up to three pairs of endings. The values are those of the pair with the highest work of separation less the cost of its two cuts, which is the potential's less what the bare slabs gain in DFT. Band edges are those of the unstrained bulk crystals in HSE06, plus any spin–orbit shift from r²SCAN in VASP, lined up by the atoms' potentials in each slab's middle, and followed to the interface along any field there.", "check_against_measurements": {"summary": "The valence offsets were compared with published measurements on 103 pairs, whatever face was measured, and the conduction offsets on 40, many of them derived from measured gaps. They were 0.91 and 0.93 eV off (root mean square). Half of the valence offsets were within 0.38 eV, but 19 missed by over 1 eV, and the worst by 3.9 eV. Sorted afterwards, those with a face that is said to be made neutral by a partly filled plane, or with a warning of a field, did no better than predicting no change, and those with a gap of over 6 eV were about 1.2 eV off. The work and the dipole are unchecked. About a fifth of the library was added after this comparison: most of its magnets, ordered alloys and semimetals, every crystal of over 24 atoms, and those with Pr, Nd or a noble gas.", "properties": {"valence offset": {"bar": "missed, with a mean error in a change of 0.92 eV, against a bar of 0.35 and 1.76 for predicting no change", "least_change_taken_as_resolved": "0.95 eV"}, "conduction offset": {"bar": "missed, with a mean error in a change of 0.70 eV, against a bar of 0.35 and 1.42 for predicting no change", "least_change_taken_as_resolved": "0.95 eV"}}}, "known_limit": "Our DFT code often warns that a k-mesh, which is shifted off Γ, lacks the crystal's symmetry. For 107 bulk crystals with that warning, the HSE06 gaps were within 0.1 eV of VASP's. Its effect on the slabs is untested.", "warnings": ["Nothing tests how far the two crystals would react in time, or whether this interface could be grown. Other faces, endings or oxygen contents can give very different values."], "substrate": {"formula": "CdTe", "space_group": "F-43m", "lattice_lengths_A": [6.527, 6.527, 6.527], "face": "(110)", "cells_in_the_ending": 1, "outer_planes_before_relaxing": "CdTe, CdTe at 2.3 Å", "on_the_relaxed_bare_face": "each element's outermost atom lies at a depth of 0.0 Å for Te and 0.8 Å for Cd", "hse06_gap_eV": 1.29, "r2scan_rvv10_gap_without_spin_orbit_coupling_eV": 1.17, "spin_orbit_coupling_included": true, "bare_ionisation_energy_eV": 5.45, "bare_electron_affinity_eV": 4.16}, "film": {"formula": "Ca3WO6", "space_group": "P2_1/c", "lattice_lengths_A": [5.518, 5.811, 9.664], "face": "(10-1)", "cells_in_the_ending": 1, "outer_planes_before_relaxing": "O₂, O at 0.5 Å, Ca₃W at 1.2 Å, O₂ at 2.0 Å", "on_the_relaxed_bare_face": "each element's outermost atom lies at a depth of 0.0 Å for O, 0.6 Å for Ca and 1.0 Å for W", "note": "The lattice lengths are the unstrained crystal's, and the bare levels the strained film's.", "hse06_gap_eV": 4.62, "r2scan_rvv10_gap_without_spin_orbit_coupling_eV": 3.63, "spin_orbit_coupling_included": true, "bare_ionisation_energy_eV": 7.32, "bare_electron_affinity_eV": 2.7}, "fit": "2 cells of Ca₃WO₆(10-1) on 3 of CdTe(110), with [101] along [1-1-2], in 90.4 Å² and 200 atoms; the film is strained by +0.3% and −2.7% in the plane and +1.3% along its normal", "values": {"valence_offset_eV": -2.61, "conduction_offset_eV": 0.71, "work_of_separation_J_per_m2": 0.53, "shortest_distance_across_A": 2.21, "interface_dipole_eV": -0.75, "alignment": "straddling (type I), with the lower conduction edge in CdTe and the higher valence edge in CdTe"}, "standard_errors": {}, "definitions": {"valence_offset_eV": "The film's valence edge less the substrate's.", "conduction_offset_eV": "The film's conduction edge less the substrate's.", "work_of_separation_J_per_m2": "The energy to part the interface into two relaxed slabs, with the film still strained.", "shortest_distance_across_A": "The shortest distance between an atom of the substrate and one of the film.", "interface_dipole_eV": "How far joining raises the film's levels against the substrate's, from where a common vacuum level puts them."}, "search": ["the learned potential PET-MAD, with D3's dispersion, relaxed 64 placings of 2 pairs of endings, and has a work of separation of 0.54 J/m² for this one", "CdTe ends, before relaxing and in one cell of its face, in CdTe, CdTe at 2.3 Å", "Ca₃WO₆ ends, before relaxing and in one cell of its face, in O₂, O at 0.5 Å, Ca₃W at 1.2 Å, O₂ at 2.0 Å"], "other_endings": ["in the same DFT with Ca₃WO₆ ending in O, O₂ at 0.8 Å, Ca₃W at 1.6 Å, O₂ at 2.3 Å (the cut goes through a plane of O₂, and leaves it partly filled, with O), which ranks 0.10 J/m² behind: valence offset −2.48 eV, conduction offset +0.85 eV, dipole −0.45 eV and work of separation 0.59 J/m², with a bare ionisation energy of 7.48 eV for Ca₃WO₆ and O–Cd nearest across (its joined cell's furthest atom, of Cd, moved 1.45 Å; less sure, for a rearranged joined cell)"], "bonding": "shortest distance across 2.21 Å (O–Cd, the film's atom first); contacts within 1.17 times their covalent radii and 0.7 Å of both atoms' shortest: O–Cd 2.2 per nm² at 2.21–2.22 Å, Ca–Te 3.3 per nm² at 3.10–3.20 Å", "structure": {"cell_A": [[4.615, 6.527, 0.0], [-9.23, 6.527, 0.0], [0.0, 0.0, 56.0]], "symbols": "Cd Te Cd Te Cd Te Cd Te Cd Te Cd Te Cd Te Cd Te Cd Te Cd Te Cd Te Cd Te Cd Te Cd Te Cd Te Cd Te Cd Te Cd Te Cd Te Cd Te Cd Te Cd Te Cd Te Cd Te Cd Te Cd Te Cd Te Cd Te Cd Te Cd Te O O O Ca Ca W Ca O O O O O O Ca Ca W Ca O O O O O O Ca Ca W Ca O O O O O O Ca Ca W Ca O O O O O O Ca Ca W Ca O O O O O O Ca Ca W Ca O O O O O O Ca Ca W Ca O O O O O O Ca Ca W Ca O O O O O O Ca Ca W Ca O O O O O O Ca Ca W Ca O O O O O O Ca Ca W Ca O O O O O O Ca Ca W Ca O O O O O O Ca Ca W Ca O O O O O O Ca Ca W Ca O O O", "substrate_atoms": 60, "positions_from_the_learned_potential_A": [[-2.31, 10.26, 7.95], [-4.62, 11.57, 7.15], [-4.62, 6.46, 9.57], [-2.31, 8.11, 9.7], [-2.31, 9.79, 11.96], [-4.62, 11.42, 11.96], [-4.62, 13.05, 14.27], [-2.31, 8.16, 14.27], [-2.31, 9.79, 16.57], [-4.62, 11.42, 16.57], [-4.62, 6.53, 18.88], [-2.31, 8.16, 18.88], [-2.31, 9.79, 21.19], [-4.62, 11.42, 21.19], [-4.62, 6.53, 23.5], [-2.31, 8.16, 23.5], [-2.37, 10.04, 25.59], [-4.78, 11.39, 25.75], [-4.58, 6.93, 27.28], [-2.54, 8.62, 27.97], [2.3, 3.73, 7.95], [-0.0, 5.04, 7.15], [-4.62, 12.99, 9.57], [-6.93, 8.11, 9.7], [2.31, 3.26, 11.96], [0.0, 4.9, 11.96], [0.0, 6.53, 14.27], [-6.92, 8.16, 14.27], [2.31, 3.26, 16.57], [0.0, 4.9, 16.57], [0.0, 0.0, 18.88], [-6.92, 8.16, 18.88], [-6.92, 9.79, 21.19], [0.0, 4.9, 21.19], [0.0, 0.0, 23.5], [-6.92, 8.16, 23.5], [2.17, 3.17, 25.92], [0.02, 5.08, 25.99], [-4.9, 12.48, 28.34], [-7.06, 7.79, 27.96], [-2.31, 3.73, 7.95], [-4.62, 5.04, 7.15], [-0.0, 6.46, 9.57], [2.3, 8.11, 9.7], [-2.31, 3.26, 11.96], [-4.62, 4.9, 11.96], [-4.62, 6.53, 14.27], [2.31, 8.16, 14.27], [-2.31, 3.26, 16.57], [-4.62, 4.9, 16.57], [0.0, 6.53, 18.88], [2.31, 8.16, 18.88], [-2.31, 3.26, 21.19], [-4.62, 4.9, 21.19], [0.0, 6.53, 23.5], [2.31, 8.16, 23.5], [-2.05, 3.18, 25.87], [-4.46, 4.73, 25.66], [-0.13, 7.16, 28.07], [-2.1, 1.63, 28.21], [0.13, 6.48, 48.85], [-1.63, 2.96, 48.69], [3.67, 6.94, 48.66], [-1.53, 5.26, 48.11], [1.9, 5.42, 48.21], [-0.33, 1.97, 47.87], [0.72, 8.51, 48.19], [-3.58, 6.43, 48.25], [-3.61, 4.06, 47.07], [-1.0, 7.99, 46.58], [-0.96, 2.28, 46.18], [1.36, 6.58, 46.18], [-0.95, 5.29, 45.84], [-1.18, 9.95, 45.18], [-2.52, 3.65, 45.17], [-0.21, 6.96, 45.21], [0.65, 3.86, 44.9], [0.59, 8.57, 44.5], [-1.83, 7.36, 44.17], [-3.7, 5.07, 43.89], [0.38, 6.02, 43.59], [-1.17, 3.41, 43.3], [3.14, 7.27, 43.01], [-1.58, 5.51, 42.45], [2.11, 5.3, 42.36], [-0.2, 2.04, 42.36], [1.18, 8.36, 42.28], [-3.54, 6.6, 41.71], [-3.85, 3.93, 41.42], [-0.78, 7.85, 41.14], [-1.27, 2.27, 40.79], [1.41, 6.47, 40.5], [-1.01, 5.29, 40.22], [-1.09, 10.04, 39.65], [-2.52, 3.66, 39.57], [-0.21, 6.92, 39.57], [0.67, 3.8, 39.48], [0.59, 8.55, 38.92], [-1.83, 7.37, 38.63], [-3.77, 5.05, 38.34], [0.36, 5.99, 38.0], [-1.19, 3.38, 37.71], [3.12, 7.24, 37.42], [-1.6, 5.49, 36.86], [2.09, 5.28, 36.77], [-0.22, 2.01, 36.77], [1.16, 8.33, 36.69], [-3.56, 6.57, 36.12], [-3.87, 3.91, 35.83], [-0.8, 7.82, 35.55], [-1.37, 2.23, 35.26], [1.39, 6.42, 34.95], [-1.07, 5.29, 34.63], [-1.12, 10.03, 34.11], [-2.49, 3.64, 33.99], [-0.19, 6.92, 33.97], [0.86, 4.01, 33.99], [0.57, 8.55, 33.33], [-1.77, 7.38, 32.97], [-4.03, 5.11, 33.06], [0.4, 5.81, 32.57], [-1.55, 3.4, 31.77], [2.92, 7.38, 31.84], [-1.49, 5.6, 31.24], [2.05, 5.46, 30.98], [-0.2, 2.05, 31.48], [1.14, 8.7, 31.04], [-3.65, 6.75, 30.95], [-4.13, 4.28, 30.21], [-0.38, 7.21, 30.26], [-4.48, 9.74, 48.85], [-6.25, 6.23, 48.69], [-0.95, 10.2, 48.66], [-6.15, 8.53, 48.11], [-2.72, 8.69, 48.21], [-4.94, 5.23, 47.87], [-3.89, 11.77, 48.19], [1.04, 3.17, 48.25], [-8.22, 7.32, 47.07], [-5.61, 11.25, 46.58], [-5.58, 5.54, 46.18], [-3.25, 9.84, 46.18], [-5.57, 8.55, 45.84], [3.43, 6.68, 45.18], [-7.13, 6.91, 45.17], [-4.83, 10.22, 45.21], [-3.96, 7.12, 44.9], [-4.02, 11.84, 44.5], [2.79, 4.1, 44.17], [0.91, 1.8, 43.89], [-4.23, 9.28, 43.59], [-5.79, 6.67, 43.3], [-1.47, 10.53, 43.01], [-6.2, 8.78, 42.45], [-2.51, 8.57, 42.36], [-4.82, 5.3, 42.36], [-3.43, 11.62, 42.28], [1.07, 3.34, 41.71], [-8.46, 7.2, 41.42], [-5.39, 11.12, 41.14], [-5.89, 5.53, 40.79], [-3.21, 9.73, 40.5], [-5.63, 8.55, 40.22], [3.53, 6.78, 39.65], [-7.13, 6.92, 39.57], [-4.83, 10.19, 39.57], [-3.95, 7.06, 39.48], [-4.03, 11.82, 38.92], [2.79, 4.11, 38.63], [0.85, 1.79, 38.34], [-4.25, 9.25, 38.0], [-5.8, 6.65, 37.71], [-1.49, 10.51, 37.42], [-6.22, 8.75, 36.86], [-2.53, 8.54, 36.77], [-4.84, 5.28, 36.77], [-3.45, 11.59, 36.69], [1.05, 3.31, 36.12], [-8.48, 7.17, 35.83], [-5.41, 11.09, 35.55], [-5.97, 5.52, 35.24], [-3.24, 9.6, 34.85], [-5.68, 8.58, 34.52], [3.48, 6.75, 34.09], [-7.11, 6.94, 33.94], [-4.85, 10.21, 33.91], [-3.75, 7.29, 33.99], [-3.97, 11.85, 33.43], [2.87, 4.29, 32.97], [0.53, 1.85, 33.12], [-4.22, 9.33, 32.32], [-6.21, 6.65, 31.63], [-1.58, 10.57, 31.81], [-5.98, 8.99, 30.7], [-2.27, 8.55, 31.05], [-4.82, 5.39, 31.44], [-3.57, 11.68, 31.22], [0.96, 3.36, 30.85], [0.5, 0.74, 30.47], [-5.34, 11.08, 29.98]], "relaxed_positions_A": [[-2.31, 10.26, 7.95], [-4.62, 11.57, 7.15], [-4.62, 6.46, 9.57], [-2.31, 8.11, 9.7], [-2.31, 9.79, 11.96], [-4.62, 11.42, 11.96], [-4.62, 13.05, 14.27], [-2.31, 8.16, 14.27], [-2.31, 9.79, 16.57], [-4.62, 11.42, 16.57], [-4.62, 6.53, 18.88], [-2.31, 8.16, 18.88], [-2.31, 9.79, 21.19], [-4.62, 11.42, 21.19], [-4.62, 6.53, 23.5], [-2.31, 8.16, 23.5], [-2.36, 10.05, 25.57], [-4.79, 11.38, 25.74], [-4.56, 6.91, 27.36], [-2.51, 8.64, 27.98], [2.3, 3.73, 7.95], [-0.0, 5.04, 7.15], [-4.62, 12.99, 9.57], [-6.93, 8.11, 9.7], [2.31, 3.26, 11.96], [0.0, 4.9, 11.96], [0.0, 6.53, 14.27], [-6.92, 8.16, 14.27], [2.31, 3.26, 16.57], [0.0, 4.9, 16.57], [0.0, 0.0, 18.88], [-6.92, 8.16, 18.88], [-6.92, 9.79, 21.19], [0.0, 4.9, 21.19], [0.0, 0.0, 23.5], [-6.92, 8.16, 23.5], [2.18, 3.14, 25.91], [0.06, 5.09, 26.01], [-4.93, 12.49, 28.33], [-7.05, 7.79, 27.99], [-2.31, 3.73, 7.95], [-4.62, 5.04, 7.15], [-0.0, 6.46, 9.57], [2.3, 8.11, 9.7], [-2.31, 3.26, 11.96], [-4.62, 4.9, 11.96], [-4.62, 6.53, 14.27], [2.31, 8.16, 14.27], [-2.31, 3.26, 16.57], [-4.62, 4.9, 16.57], [0.0, 6.53, 18.88], [2.31, 8.16, 18.88], [-2.31, 3.26, 21.19], [-4.62, 4.9, 21.19], [0.0, 6.53, 23.5], [2.31, 8.16, 23.5], [-2.03, 3.2, 25.83], [-4.45, 4.75, 25.68], [-0.08, 7.2, 28.06], [-2.04, 1.71, 28.23], [0.12, 6.47, 48.85], [-1.65, 2.95, 48.69], [3.65, 6.92, 48.65], [-1.55, 5.25, 48.1], [1.88, 5.41, 48.2], [-0.34, 1.95, 47.86], [0.71, 8.49, 48.18], [-3.59, 6.42, 48.25], [-3.62, 4.05, 47.06], [-1.01, 7.98, 46.58], [-0.98, 2.27, 46.17], [1.35, 6.57, 46.17], [-0.97, 5.28, 45.84], [-1.2, 9.93, 45.17], [-2.53, 3.64, 45.16], [-0.23, 6.95, 45.2], [0.64, 3.84, 44.89], [0.58, 8.56, 44.5], [-1.84, 7.35, 44.16], [-3.72, 5.05, 43.88], [0.37, 6.0, 43.58], [-1.18, 3.4, 43.29], [3.13, 7.26, 43.0], [-1.6, 5.5, 42.44], [2.09, 5.29, 42.36], [-0.22, 2.03, 42.35], [1.17, 8.34, 42.27], [-3.56, 6.59, 41.71], [-3.86, 3.92, 41.42], [-0.79, 7.84, 41.13], [-1.29, 2.25, 40.79], [1.39, 6.46, 40.5], [-1.02, 5.28, 40.21], [-1.1, 10.03, 39.64], [-2.53, 3.65, 39.56], [-0.22, 6.91, 39.56], [0.65, 3.79, 39.48], [0.57, 8.54, 38.91], [-1.84, 7.36, 38.62], [-3.78, 5.04, 38.33], [0.35, 5.98, 37.99], [-1.2, 3.37, 37.7], [3.11, 7.23, 37.41], [-1.62, 5.47, 36.85], [2.07, 5.26, 36.77], [-0.24, 2.0, 36.76], [1.15, 8.31, 36.68], [-3.58, 6.56, 36.12], [-3.88, 3.89, 35.83], [-0.81, 7.81, 35.54], [-1.38, 2.23, 35.26], [1.39, 6.42, 34.96], [-1.07, 5.28, 34.64], [-1.12, 10.03, 34.1], [-2.51, 3.65, 33.98], [-0.19, 6.9, 33.96], [0.83, 3.98, 33.98], [0.57, 8.54, 33.34], [-1.76, 7.35, 32.96], [-4.05, 5.1, 33.07], [0.4, 5.79, 32.58], [-1.58, 3.39, 31.81], [2.9, 7.38, 31.84], [-1.47, 5.55, 31.18], [1.98, 5.49, 30.92], [-0.22, 2.04, 31.47], [1.13, 8.72, 31.05], [-3.61, 6.72, 30.98], [-4.16, 4.27, 30.2], [-0.28, 7.14, 30.26], [-4.5, 9.73, 48.85], [-6.26, 6.21, 48.69], [-0.96, 10.19, 48.65], [-6.16, 8.51, 48.1], [-2.73, 8.67, 48.2], [-4.96, 5.22, 47.86], [-3.91, 11.76, 48.18], [1.02, 3.15, 48.25], [-8.24, 7.31, 47.06], [-5.63, 11.24, 46.58], [-5.59, 5.53, 46.17], [-3.27, 9.83, 46.17], [-5.58, 8.54, 45.84], [3.42, 6.67, 45.17], [-7.15, 6.9, 45.16], [-4.84, 10.21, 45.2], [-3.98, 7.11, 44.89], [-4.04, 11.82, 44.5], [2.77, 4.08, 44.16], [0.9, 1.79, 43.88], [-4.25, 9.27, 43.58], [-5.8, 6.66, 43.29], [-1.49, 10.52, 43.0], [-6.21, 8.76, 42.44], [-2.52, 8.55, 42.36], [-4.83, 5.29, 42.35], [-3.45, 11.61, 42.27], [1.06, 3.32, 41.71], [-8.48, 7.18, 41.42], [-5.41, 11.1, 41.13], [-5.9, 5.52, 40.79], [-3.22, 9.72, 40.5], [-5.64, 8.54, 40.21], [3.51, 6.77, 39.64], [-7.15, 6.91, 39.56], [-4.84, 10.17, 39.56], [-3.96, 7.05, 39.48], [-4.04, 11.8, 38.91], [2.77, 4.1, 38.62], [0.83, 1.77, 38.33], [-4.27, 9.24, 37.99], [-5.82, 6.63, 37.7], [-1.51, 10.49, 37.41], [-6.23, 8.74, 36.85], [-2.54, 8.53, 36.77], [-4.85, 5.26, 36.76], [-3.47, 11.58, 36.68], [1.04, 3.29, 36.12], [-8.5, 7.16, 35.83], [-5.43, 11.07, 35.54], [-6.0, 5.5, 35.25], [-3.25, 9.59, 34.85], [-5.68, 8.56, 34.52], [3.47, 6.76, 34.08], [-7.11, 6.93, 33.93], [-4.86, 10.19, 33.9], [-3.75, 7.29, 33.97], [-4.0, 11.84, 33.42], [2.85, 4.23, 32.94], [0.53, 1.84, 33.1], [-4.2, 9.32, 32.32], [-6.2, 6.65, 31.62], [-1.57, 10.56, 31.84], [-6.02, 9.04, 30.75], [-2.24, 8.53, 31.06], [-4.82, 5.39, 31.44], [-3.57, 11.67, 31.21], [0.9, 3.38, 30.84], [0.5, 0.73, 30.48], [-5.38, 11.11, 30.0]], "largest_force_eV_per_A": 0.054}, "run_times": ["structure search with the learned potential PET-MAD and D3 (200 atoms): 478 s on 16 vCPUs (Intel Xeon).", "r²SCAN+rVV10 potentials and edges of a bulk crystal in our DFT code, 2 runs (2 to 20 atoms): 4 to 10 s each on 16 vCPUs (AMD EPYC, Intel Xeon).", "HSE06 band edges of a bulk crystal in our DFT code (2 atoms): 9 s on 16 vCPUs (AMD EPYC).", "HSE06 band edges of a bulk crystal in our DFT code (20 atoms): 14 s on 60 vCPUs (Intel Xeon).", "r²SCAN+rVV10 relaxation of a slab in our DFT code, 5 runs (60 to 200 atoms): 73 to 1,384 s each on 16 vCPUs (AMD EPYC, Intel Xeon).", "r²SCAN+rVV10 single point of a slab in our DFT code, 5 runs (60 to 200 atoms): 56 to 766 s each on 16 vCPUs (AMD EPYC)."]}